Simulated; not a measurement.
{"material": "Pm-3m CsHgF₃(100) on Ia-3 In₂O₃(100)", "family": "junctions of semiconductors and insulators", "design": {"substrate": "In2O3", "film": "CsHgF3", "fit": 1}, "method": "One abrupt interface between two stoichiometric slabs in vacuum, at 0 K, with the film strained to the substrate. Indices are on the axes of each space group's standard setting. Each crystal was relaxed beforehand in r²SCAN+rVV10 in VASP. The learned potential PET-MAD ranked its faces and endings, and with D3 chose the arrangement, and but for magnetic metals and some other magnets set the film's thinning and inner displacements and each slab's far face, which DFT holds as they are. r²SCAN+rVV10 in our DFT code (PAW, 480 eV, dipole correction) relaxed up to 6 Å on each side of the interface, and the same atoms of each slab alone, for up to three pairs of endings. The values are those of the pair with the highest work of separation less the cost of its two cuts, which is the potential's less what the bare slabs gain in DFT. That pair's bare substrate is then looked up in a table, made once beforehand, of the slabs that this library's calculations relaxed for the same cut of that face. The lowest in the same cell and on the same k-mesh is taken, unless one on another mesh, or in a smaller cell that tiles this one, is clearly lower. Any with more paired anions is passed over. The table's slab is run as it stands, in this cell and on this k-mesh, and here it's 0.41 J/m² lower than the search's own. So the work of separation, the substrate's bare levels and the dipole are that slab's. The bare film is the search's own, and may not be its lowest. The field that carries the joined cell's band edges to the interface is still fitted with the search's own slab. Band edges are those of the unstrained bulk crystals in HSE06, plus any spin–orbit shift, lined up by the atoms' potentials in each slab's middle, and followed to the interface along any field there. The spin–orbit shifts of In₂O₃ and CsHgF₃ are from r²SCAN in VASP.", "check_against_measurements": {"summary": "The valence offsets were compared with published measurements on 103 pairs, whatever face was measured, and the conduction offsets on 40, many of them derived from measured gaps. They were 0.91 and 0.93 eV off (root mean square). Half of the valence offsets were within 0.38 eV, but 19 missed by over 1 eV, and the worst by 3.9 eV. Sorted afterwards, those with a face that is said to be made neutral by a partly filled plane, or with a warning of a field, did no better than predicting no change, and those with a gap of over 6 eV were about 1.2 eV off. The work and the dipole are unchecked. About a fifth of the library was added after this comparison: most of its magnets, ordered alloys and semimetals, every crystal of over 24 atoms, and those with Pr, Nd or a noble gas.", "properties": {"valence offset": {"bar": "missed, with a mean error in a change of 0.92 eV, against a bar of 0.35 and 1.76 for predicting no change", "least_change_taken_as_resolved": "0.95 eV"}, "conduction offset": {"bar": "missed, with a mean error in a change of 0.70 eV, against a bar of 0.35 and 1.42 for predicting no change", "least_change_taken_as_resolved": "0.95 eV"}}}, "warnings": ["Only those faces of In₂O₃ that have small cells were tried, so it may have one of lower energy.", "Nothing tests how far the two crystals would react in time, or whether this interface could be grown. Other faces, endings or oxygen contents can give very different values."], "caution": "Some of these results are doubtful; see the notes after them.", "substrate": {"formula": "In2O3", "space_group": "Ia-3", "lattice_lengths_A": [10.15, 10.15, 10.15], "face": "(100)", "cells_in_the_ending": 1, "outer_planes_before_relaxing": "O, In₂ at 1.2 Å, In₂ at 1.5 Å, O₇ at 2.4 Å (the cut goes through a plane of O₈, and leaves it partly filled, with O)", "on_the_relaxed_bare_face": "each element's outermost atom lies at a depth of 0.0 Å for O and 1.2 Å for In", "hse06_gap_eV": 2.6, "r2scan_rvv10_gap_without_spin_orbit_coupling_eV": 1.61, "spin_orbit_coupling_included": true, "bare_ionisation_energy_eV": 8.24, "bare_electron_affinity_eV": 5.64}, "film": {"formula": "CsHgF3", "space_group": "Pm-3m", "lattice_lengths_A": [4.573, 4.573, 4.573], "face": "(100)", "cells_in_the_ending": 1, "outer_planes_before_relaxing": "HgF₂, CsF at 2.3 Å", "on_the_relaxed_bare_face": "each element's outermost atom lies at a depth of 0.0 Å for Hg, 0.0 Å for F and 2.3 Å for Cs", "note": "The lattice lengths are the unstrained crystal's, and the bare levels the strained film's.", "hse06_gap_eV": 2.33, "r2scan_rvv10_gap_without_spin_orbit_coupling_eV": 1.19, "spin_orbit_coupling_included": true, "bare_ionisation_energy_eV": 7.0, "bare_electron_affinity_eV": 4.66}, "fit": "5 cells of CsHgF₃(100) on 1 of In₂O₃(100), with [02-1] along [001], in 103.0 Å² and 285 atoms; the film is strained by −0.7% and −0.7% in the plane and +0.9% along its normal", "values": {"valence_offset_eV": 0.29, "conduction_offset_eV": 0.02, "work_of_separation_J_per_m2": 1.49, "shortest_distance_across_A": 2.02, "interface_dipole_eV": -0.95, "alignment": "between types I and II, as the two conduction edges are nearly level"}, "standard_errors": {}, "definitions": {"valence_offset_eV": "The film's valence edge less the substrate's.", "conduction_offset_eV": "The film's conduction edge less the substrate's.", "work_of_separation_J_per_m2": "The energy to part the interface into two relaxed slabs, with the film still strained.", "shortest_distance_across_A": "The shortest distance between an atom of the substrate and one of the film.", "interface_dipole_eV": "How far joining raises the film's levels against the substrate's, from where a common vacuum level puts them."}, "search": ["the learned potential PET-MAD, with D3's dispersion, relaxed 64 placings of 4 pairs of endings, and has a work of separation of 1.85 J/m² for this one, against its own bare slabs", "In₂O₃ ends, before relaxing and in one cell of its face, in O, In₂ at 1.2 Å, In₂ at 1.5 Å, O₇ at 2.4 Å (the cut goes through a plane of O₈, and leaves it partly filled, with O)", "CsHgF₃ ends, before relaxing and in one cell of its face, in HgF₂, CsF at 2.3 Å"], "other_endings": ["with In₂O₃ ending in O₂, In₂ at 1.2 Å, In₂ at 1.5 Å, O₆ at 2.3 Å (the cut goes through a plane of O₈, and leaves it partly filled, with O₂), the search's own cells rank 0.44 J/m² behind in the same DFT, and that pair was taken no further", "with CsHgF₃ ending in CsF, HgF₂ at 2.3 Å, the search's own cells rank 0.84 J/m² behind in the same DFT, and that pair was taken no further"], "bonding": "shortest distance across 2.02 Å (Hg–O, the film's atom first); contacts within 1.17 times their covalent radii and 0.7 Å of both atoms' shortest: Hg–O 4.9 per nm² at 2.02–2.27 Å, F–In 7.8 per nm² at 2.06–2.29 Å", "structure": {"cell_A": [[10.15, 0.0, 0.0], [0.0, 10.15, 0.0], [0.0, 0.0, 57.6]], "symbols": "O In In In In O O O O O O O O O O O In In In In In In In In O O O O O O O O O O O O In In In In In In In In O O O O O O O O O O O O In In In In In In In In O O O O O O O O O O O O In In In In In In In In O O O O O O O O O O O O In In In In In In In In O O O O O O O O O O O O In In In In In In In In O O O O O O O O O O O O In In In In In In In In O O O O O O O O O O O In In In In O Cs F Hg F F Cs F Hg F F Cs F Hg F F Cs F Hg F F Cs F Hg F F Cs F Hg F F Cs F Hg F F Cs F Hg F F Cs F Hg F F Cs F Hg F F Cs F Hg F F Cs F Hg F F Cs F Hg F F Cs F Hg F F Cs F Hg F F Cs F Hg F F Cs F Hg F F Cs F Hg F F Cs F Hg F F Cs F Hg F F Cs F Hg F F Cs F Hg F F Cs F Hg F F Cs F Hg F F Cs F Hg F F", "substrate_atoms": 160, "positions_from_the_learned_potential_A": [[9.06, 6.18, 6.98], [4.91, 7.55, 8.51], [9.81, 7.58, 8.19], [2.46, 0.05, 8.73], [8.01, 5.12, 8.4], [1.59, 8.31, 8.64], [9.25, 3.57, 9.2], [6.76, 7.0, 8.75], [3.76, 1.6, 9.09], [3.71, 6.11, 9.29], [8.89, 9.05, 9.28], [6.85, 0.97, 9.28], [6.5, 4.15, 9.47], [1.1, 1.17, 9.73], [9.12, 6.37, 9.86], [4.01, 9.01, 9.59], [7.69, 7.78, 10.59], [7.72, 2.53, 10.31], [2.57, 2.4, 10.66], [2.56, 7.49, 10.54], [5.23, 0.53, 10.43], [10.04, 4.73, 10.74], [10.08, 9.92, 10.71], [5.19, 5.23, 10.62], [9.01, 1.28, 11.6], [3.97, 3.8, 11.53], [6.16, 8.99, 11.51], [1.17, 6.22, 11.55], [3.58, 1.02, 11.91], [1.59, 8.98, 11.79], [6.66, 6.25, 11.84], [8.54, 3.94, 11.97], [3.91, 6.59, 11.99], [6.3, 1.67, 11.97], [8.94, 8.68, 12.12], [1.24, 3.5, 11.9], [2.58, 5.07, 12.78], [7.54, 0.09, 12.77], [9.78, 2.54, 13.12], [0.34, 7.61, 13.11], [5.43, 7.64, 13.08], [4.77, 2.49, 13.13], [7.59, 5.09, 13.44], [2.55, 10.12, 13.43], [6.28, 3.51, 14.21], [3.87, 8.58, 14.21], [1.2, 1.57, 14.21], [8.95, 6.64, 14.21], [6.64, 9.04, 14.3], [8.58, 1.11, 14.3], [3.51, 3.96, 14.3], [1.57, 6.19, 14.3], [1.11, 8.95, 14.66], [6.19, 6.28, 14.66], [3.96, 1.2, 14.66], [9.04, 3.87, 14.66], [2.54, 2.54, 15.63], [2.54, 7.61, 15.63], [7.61, 7.61, 15.63], [7.61, 2.54, 15.63], [0.0, 5.42, 15.63], [5.08, 9.81, 15.63], [5.08, 4.73, 15.63], [0.0, 0.34, 15.63], [3.96, 6.28, 16.6], [9.04, 8.95, 16.6], [1.11, 3.87, 16.6], [6.19, 1.2, 16.6], [8.58, 6.19, 16.97], [6.64, 3.96, 16.97], [1.57, 1.11, 16.97], [3.51, 9.04, 16.97], [8.95, 1.57, 17.06], [1.2, 6.64, 17.06], [3.87, 3.51, 17.06], [6.28, 8.58, 17.06], [7.61, 0.0, 17.83], [2.54, 5.08, 17.83], [4.73, 7.61, 18.17], [5.42, 2.54, 18.17], [0.34, 2.54, 18.17], [9.81, 7.61, 18.17], [2.54, 0.0, 18.51], [7.61, 5.08, 18.51], [1.2, 8.58, 19.28], [8.95, 3.51, 19.28], [6.28, 6.64, 19.28], [3.87, 1.57, 19.28], [1.57, 3.96, 19.37], [3.51, 6.19, 19.37], [8.58, 9.04, 19.37], [6.64, 1.11, 19.37], [6.19, 3.87, 19.74], [1.11, 1.2, 19.74], [9.04, 6.28, 19.74], [3.96, 8.95, 19.74], [7.61, 7.61, 20.71], [7.61, 2.54, 20.71], [2.54, 2.54, 20.71], [2.54, 7.61, 20.71], [5.08, 0.34, 20.71], [0.0, 4.73, 20.71], [0.0, 9.81, 20.71], [5.08, 5.42, 20.71], [9.04, 1.2, 21.68], [3.96, 3.87, 21.68], [6.19, 8.95, 21.68], [1.11, 6.28, 21.68], [3.51, 1.11, 22.04], [1.57, 9.04, 22.04], [6.64, 6.19, 22.04], [8.58, 3.96, 22.04], [3.87, 6.64, 22.13], [6.28, 1.57, 22.13], [8.95, 8.58, 22.13], [1.2, 3.51, 22.13], [2.56, 5.07, 22.9], [7.61, 0.03, 22.89], [9.81, 2.53, 23.25], [0.35, 7.63, 23.24], [5.4, 7.62, 23.24], [4.74, 2.54, 23.25], [7.58, 5.05, 23.58], [2.55, 10.14, 23.58], [6.28, 3.5, 24.37], [3.85, 8.57, 24.33], [1.21, 1.55, 24.36], [8.95, 6.63, 24.45], [6.59, 9.08, 24.39], [8.58, 1.14, 24.45], [3.53, 3.95, 24.42], [1.58, 6.21, 24.4], [1.1, 8.96, 24.79], [6.22, 6.29, 24.84], [4.0, 1.17, 24.8], [9.01, 3.88, 24.8], [2.59, 2.49, 25.75], [2.49, 7.66, 25.8], [7.62, 7.75, 25.67], [7.61, 2.54, 25.84], [0.07, 5.37, 25.64], [5.03, 9.74, 25.81], [5.11, 4.73, 25.84], [0.0, 0.34, 25.81], [3.8, 6.2, 26.65], [9.01, 8.95, 26.67], [1.16, 3.87, 26.59], [6.21, 1.08, 26.79], [6.63, 3.88, 27.18], [1.55, 1.15, 27.16], [3.51, 8.99, 27.07], [8.95, 1.6, 27.26], [0.9, 6.64, 27.13], [3.85, 3.48, 27.16], [6.33, 8.5, 27.15], [7.69, 10.03, 27.93], [2.44, 5.14, 27.81], [5.37, 2.46, 28.17], [0.44, 2.61, 28.21], [1.77, 3.88, 29.35], [8.97, 9.82, 50.42], [7.95, 2.71, 50.62], [7.96, 2.71, 48.35], [10.0, 1.71, 48.31], [6.94, 0.68, 48.31], [8.97, 9.82, 46.01], [7.96, 2.71, 46.05], [7.96, 2.71, 43.74], [9.99, 1.69, 43.74], [6.94, 0.68, 43.74], [8.97, 9.81, 41.44], [7.96, 2.71, 41.44], [7.96, 2.71, 39.13], [9.99, 1.69, 39.13], [6.94, 0.68, 39.13], [8.97, 9.81, 36.83], [7.96, 2.71, 36.83], [7.96, 2.71, 34.52], [9.99, 1.69, 34.52], [6.94, 0.68, 34.52], [9.04, 9.86, 32.01], [7.92, 3.04, 32.06], [7.92, 3.43, 29.85], [9.79, 1.98, 30.03], [6.87, 1.22, 29.41], [0.85, 3.73, 50.42], [9.98, 6.77, 50.62], [9.99, 6.77, 48.35], [1.88, 5.77, 48.31], [8.97, 4.74, 48.31], [0.85, 3.73, 46.01], [9.99, 6.77, 46.05], [9.99, 6.77, 43.74], [1.87, 5.75, 43.74], [8.97, 4.74, 43.74], [0.85, 3.72, 41.44], [9.99, 6.77, 41.44], [9.99, 6.77, 39.13], [1.87, 5.75, 39.13], [8.97, 4.74, 39.13], [0.85, 3.72, 36.83], [9.99, 6.77, 36.83], [9.99, 6.77, 34.52], [1.87, 5.75, 34.52], [8.97, 4.74, 34.52], [0.65, 3.56, 32.38], [9.73, 6.66, 31.04], [0.02, 7.23, 29.0], [2.5, 6.59, 29.37], [9.3, 4.39, 28.51], [4.91, 1.7, 50.42], [3.89, 4.74, 50.62], [3.9, 4.74, 48.35], [5.94, 3.74, 48.31], [2.88, 2.71, 48.31], [4.91, 1.7, 46.01], [3.9, 4.74, 46.05], [3.9, 4.74, 43.74], [5.93, 3.72, 43.74], [2.88, 2.71, 43.74], [4.91, 1.69, 41.44], [3.9, 4.74, 41.44], [3.9, 4.74, 39.13], [5.93, 3.72, 39.13], [2.88, 2.71, 39.13], [4.91, 1.69, 36.83], [3.9, 4.74, 36.83], [3.9, 4.74, 34.52], [5.93, 3.72, 34.52], [2.88, 2.71, 34.52], [5.0, 1.29, 32.11], [4.4, 4.52, 32.27], [3.35, 4.19, 30.55], [5.74, 3.49, 30.03], [3.87, 1.72, 29.4], [6.94, 5.76, 50.42], [5.92, 8.8, 50.62], [5.93, 8.8, 48.35], [7.97, 7.8, 48.31], [4.91, 6.77, 48.31], [6.94, 5.76, 46.01], [5.93, 8.8, 46.05], [5.93, 8.8, 43.74], [7.96, 7.78, 43.74], [4.91, 6.77, 43.74], [6.94, 5.75, 41.44], [5.93, 8.8, 41.44], [5.93, 8.8, 39.13], [7.96, 7.78, 39.13], [4.91, 6.77, 39.13], [6.94, 5.75, 36.83], [5.93, 8.8, 36.83], [5.93, 8.8, 34.52], [7.96, 7.78, 34.52], [4.91, 6.77, 34.52], [6.95, 6.06, 32.12], [6.08, 8.77, 32.34], [4.89, 7.53, 28.46], [8.23, 8.74, 29.45], [5.0, 6.02, 29.96], [2.88, 7.79, 50.42], [1.86, 0.68, 50.62], [1.87, 0.68, 48.35], [3.91, 9.83, 48.31], [0.85, 8.8, 48.31], [2.88, 7.79, 46.01], [1.87, 0.68, 46.05], [1.87, 0.68, 43.74], [3.9, 9.81, 43.74], [0.85, 8.8, 43.74], [2.88, 7.78, 41.44], [1.87, 0.68, 41.44], [1.87, 0.68, 39.13], [3.9, 9.81, 39.13], [0.85, 8.8, 39.13], [2.88, 7.78, 36.83], [1.87, 0.68, 36.83], [1.87, 0.68, 34.52], [3.9, 9.81, 34.52], [0.85, 8.8, 34.52], [2.87, 7.93, 32.08], [1.92, 0.83, 32.33], [2.49, 10.0, 28.75], [4.22, 9.2, 29.97], [0.92, 9.16, 30.02]], "relaxed_positions_A": [[9.06, 6.18, 6.98], [4.91, 7.55, 8.51], [9.81, 7.58, 8.19], [2.46, 0.05, 8.73], [8.01, 5.12, 8.4], [1.59, 8.31, 8.64], [9.25, 3.57, 9.2], [6.76, 7.0, 8.75], [3.76, 1.6, 9.09], [3.71, 6.11, 9.29], [8.89, 9.05, 9.28], [6.85, 0.97, 9.28], [6.5, 4.15, 9.47], [1.1, 1.17, 9.73], [9.12, 6.37, 9.86], [4.01, 9.01, 9.59], [7.69, 7.78, 10.59], [7.72, 2.53, 10.31], [2.57, 2.4, 10.66], [2.56, 7.49, 10.54], [5.23, 0.53, 10.43], [10.04, 4.73, 10.74], [10.08, 9.92, 10.71], [5.19, 5.23, 10.62], [9.01, 1.28, 11.6], [3.97, 3.8, 11.53], [6.16, 8.99, 11.51], [1.17, 6.22, 11.55], [3.58, 1.02, 11.91], [1.59, 8.98, 11.79], [6.66, 6.25, 11.84], [8.54, 3.94, 11.97], [3.91, 6.59, 11.99], [6.3, 1.67, 11.97], [8.94, 8.68, 12.12], [1.24, 3.5, 11.9], [2.58, 5.07, 12.78], [7.54, 0.09, 12.77], [9.78, 2.54, 13.12], [0.34, 7.61, 13.11], [5.43, 7.64, 13.08], [4.77, 2.49, 13.13], [7.59, 5.09, 13.44], [2.55, 10.12, 13.43], [6.28, 3.51, 14.21], [3.87, 8.58, 14.21], [1.2, 1.57, 14.21], [8.95, 6.64, 14.21], [6.64, 9.04, 14.3], [8.58, 1.11, 14.3], [3.51, 3.96, 14.3], [1.57, 6.19, 14.3], [1.11, 8.95, 14.66], [6.19, 6.28, 14.66], [3.96, 1.2, 14.66], [9.04, 3.87, 14.66], [2.54, 2.54, 15.63], [2.54, 7.61, 15.63], [7.61, 7.61, 15.63], [7.61, 2.54, 15.63], [0.0, 5.42, 15.63], [5.08, 9.81, 15.63], [5.08, 4.73, 15.63], [0.0, 0.34, 15.63], [3.96, 6.28, 16.6], [9.04, 8.95, 16.6], [1.11, 3.87, 16.6], [6.19, 1.2, 16.6], [8.58, 6.19, 16.97], [6.64, 3.96, 16.97], [1.57, 1.11, 16.97], [3.51, 9.04, 16.97], [8.95, 1.57, 17.06], [1.2, 6.64, 17.06], [3.87, 3.51, 17.06], [6.28, 8.58, 17.06], [7.61, 0.0, 17.83], [2.54, 5.08, 17.83], [4.73, 7.61, 18.17], [5.42, 2.54, 18.17], [0.34, 2.54, 18.17], [9.81, 7.61, 18.17], [2.54, 0.0, 18.51], [7.61, 5.08, 18.51], [1.2, 8.58, 19.28], [8.95, 3.51, 19.28], [6.28, 6.64, 19.28], [3.87, 1.57, 19.28], [1.57, 3.96, 19.37], [3.51, 6.19, 19.37], [8.58, 9.04, 19.37], [6.64, 1.11, 19.37], [6.19, 3.87, 19.74], [1.11, 1.2, 19.74], [9.04, 6.28, 19.74], [3.96, 8.95, 19.74], [7.61, 7.61, 20.71], [7.61, 2.54, 20.71], [2.54, 2.54, 20.71], [2.54, 7.61, 20.71], [5.08, 0.34, 20.71], [0.0, 4.73, 20.71], [0.0, 9.81, 20.71], [5.08, 5.42, 20.71], [9.04, 1.2, 21.68], [3.96, 3.87, 21.68], [6.19, 8.95, 21.68], [1.11, 6.28, 21.68], [3.51, 1.11, 22.04], [1.57, 9.04, 22.04], [6.64, 6.19, 22.04], [8.58, 3.96, 22.04], [3.87, 6.64, 22.13], [6.28, 1.57, 22.13], [8.95, 8.58, 22.13], [1.2, 3.51, 22.13], [2.56, 5.07, 22.9], [7.61, 0.03, 22.9], [9.81, 2.53, 23.25], [0.35, 7.63, 23.24], [5.4, 7.61, 23.24], [4.74, 2.54, 23.25], [7.58, 5.05, 23.59], [2.55, 10.14, 23.58], [6.28, 3.5, 24.37], [3.85, 8.56, 24.32], [1.2, 1.55, 24.36], [8.95, 6.63, 24.44], [6.59, 9.08, 24.39], [8.58, 1.14, 24.45], [3.53, 3.95, 24.42], [1.58, 6.22, 24.4], [1.1, 8.96, 24.79], [6.23, 6.29, 24.84], [4.0, 1.17, 24.8], [9.01, 3.89, 24.81], [2.59, 2.49, 25.75], [2.49, 7.66, 25.81], [7.62, 7.75, 25.67], [7.61, 2.54, 25.84], [0.07, 5.37, 25.64], [5.03, 9.74, 25.82], [5.11, 4.73, 25.84], [0.01, 0.34, 25.81], [3.81, 6.19, 26.64], [9.0, 8.96, 26.66], [1.16, 3.87, 26.58], [6.21, 1.08, 26.78], [6.63, 3.88, 27.18], [1.55, 1.15, 27.16], [3.5, 9.01, 27.06], [8.96, 1.6, 27.26], [0.89, 6.64, 27.12], [3.86, 3.48, 27.16], [6.32, 8.5, 27.16], [7.69, 10.03, 27.94], [2.44, 5.14, 27.79], [5.38, 2.45, 28.17], [0.44, 2.62, 28.2], [1.76, 3.9, 29.34], [8.97, 9.83, 50.37], [7.94, 2.72, 50.56], [7.95, 2.72, 48.3], [9.99, 1.72, 48.25], [6.93, 0.69, 48.25], [8.97, 9.83, 45.95], [7.95, 2.72, 45.99], [7.95, 2.72, 43.69], [9.98, 1.7, 43.69], [6.94, 0.69, 43.69], [8.97, 9.82, 41.39], [7.95, 2.72, 41.39], [7.95, 2.72, 39.08], [9.98, 1.7, 39.08], [6.94, 0.69, 39.08], [8.97, 9.82, 36.77], [7.95, 2.72, 36.77], [7.95, 2.72, 34.47], [9.98, 1.7, 34.47], [6.94, 0.69, 34.47], [9.04, 9.88, 32.01], [7.92, 3.03, 32.04], [7.92, 3.45, 29.84], [9.78, 2.0, 30.02], [6.87, 1.22, 29.4], [0.85, 3.74, 50.37], [9.97, 6.78, 50.56], [9.98, 6.78, 48.3], [1.87, 5.78, 48.25], [8.96, 4.75, 48.25], [0.85, 3.74, 45.95], [9.98, 6.78, 45.99], [9.98, 6.78, 43.69], [1.86, 5.76, 43.69], [8.97, 4.75, 43.69], [0.85, 3.73, 41.39], [9.98, 6.78, 41.39], [9.98, 6.78, 39.08], [1.86, 5.76, 39.08], [8.97, 4.75, 39.08], [0.85, 3.73, 36.77], [9.98, 6.78, 36.77], [9.98, 6.78, 34.47], [1.86, 5.76, 34.47], [8.97, 4.75, 34.47], [0.66, 3.58, 32.36], [9.73, 6.64, 31.03], [0.03, 7.21, 29.0], [2.52, 6.6, 29.35], [9.3, 4.39, 28.47], [4.91, 1.71, 50.37], [3.88, 4.75, 50.56], [3.89, 4.75, 48.3], [5.93, 3.75, 48.25], [2.87, 2.72, 48.25], [4.91, 1.71, 45.95], [3.89, 4.75, 45.99], [3.89, 4.75, 43.69], [5.92, 3.73, 43.69], [2.88, 2.72, 43.69], [4.91, 1.7, 41.39], [3.89, 4.75, 41.39], [3.89, 4.75, 39.08], [5.92, 3.73, 39.08], [2.88, 2.72, 39.08], [4.91, 1.7, 36.77], [3.89, 4.75, 36.77], [3.89, 4.75, 34.47], [5.92, 3.73, 34.47], [2.88, 2.72, 34.47], [4.99, 1.3, 32.1], [4.41, 4.51, 32.24], [3.38, 4.2, 30.5], [5.74, 3.5, 30.03], [3.87, 1.73, 29.39], [6.94, 5.77, 50.37], [5.91, 8.81, 50.56], [5.92, 8.81, 48.3], [7.96, 7.81, 48.25], [4.9, 6.78, 48.25], [6.94, 5.77, 45.95], [5.92, 8.81, 45.99], [5.92, 8.81, 43.69], [7.95, 7.79, 43.69], [4.91, 6.78, 43.69], [6.94, 5.76, 41.39], [5.92, 8.81, 41.39], [5.92, 8.81, 39.08], [7.95, 7.79, 39.08], [4.91, 6.78, 39.08], [6.94, 5.76, 36.77], [5.92, 8.81, 36.77], [5.92, 8.81, 34.47], [7.95, 7.79, 34.47], [4.91, 6.78, 34.47], [6.95, 6.06, 32.11], [6.09, 8.78, 32.3], [4.88, 7.54, 28.48], [8.24, 8.75, 29.45], [4.99, 6.01, 29.98], [2.88, 7.8, 50.37], [1.85, 0.69, 50.56], [1.86, 0.69, 48.3], [3.9, 9.84, 48.25], [0.84, 8.81, 48.25], [2.88, 7.8, 45.95], [1.86, 0.69, 45.99], [1.86, 0.69, 43.69], [3.89, 9.82, 43.69], [0.85, 8.81, 43.69], [2.88, 7.79, 41.39], [1.86, 0.69, 41.39], [1.86, 0.69, 39.08], [3.89, 9.82, 39.08], [0.85, 8.81, 39.08], [2.88, 7.79, 36.77], [1.86, 0.69, 36.77], [1.86, 0.69, 34.47], [3.89, 9.82, 34.47], [0.85, 8.81, 34.47], [2.88, 7.92, 32.08], [1.91, 0.83, 32.28], [2.49, 10.01, 28.77], [4.22, 9.21, 29.99], [0.92, 9.12, 30.03]], "largest_force_eV_per_A": 0.033}, "notes_on_the_results": {"warnings": ["Alone, the slab of In₂O₃ has states deep in its gap, as a face that isn't fully reconstructed does. Its bare levels, the dipole and the work may therefore be far from a real surface's, and so may the line-up where the crystals hardly bond.", "The joined cell has rearranged, moving an atom of Hg in CsHgF₃ by 2.1 Å, and another search could end elsewhere.", "The crystals have begun to react or mix, and the values include that. These atoms have lost at least half of their shortest bonds to their own crystal, and are bonded to the other: 4 F of CsHgF₃ (from Hg to In).", "Alone, the slab of In₂O₃ has rearranged, moving an atom of O by 2.9 Å. Its bare levels are that slab's, and the work is measured against it.", "The method joins the film to the table's slab again only where under 0.5 J/m² of work is left, so this joined cell is the search's own, and may not be the lowest. A lower one would have a higher work, and could have another line-up and dipole.", "The comparison with measurements had each search's own bare slabs and joined cell, so it doesn't test a work that is found this way."]}, "run_times": ["structure search with the learned potential PET-MAD and D3 (285 atoms): 1,556 s on 16 vCPUs (AMD EPYC).", "r²SCAN+rVV10 potentials and edges of a bulk crystal in our DFT code, 2 runs (5 to 40 atoms): 5 to 42 s each on 16 vCPUs (AMD EPYC, Intel Xeon).", "HSE06 band edges of a bulk crystal in our DFT code (40 atoms): 15 s on 60 vCPUs (AMD EPYC).", "HSE06 band edges of a bulk crystal in our DFT code (5 atoms): 5 s on 16 vCPUs (AMD EPYC).", "r²SCAN+rVV10 relaxation of a slab in our DFT code, 7 runs (125 to 285 atoms): 134 to 3,167 s each on 16 vCPUs (AMD EPYC).", "r²SCAN+rVV10 single point of a slab in our DFT code, 7 runs (125 to 285 atoms): 53 to 434 s each on 16 vCPUs (AMD EPYC, Intel Xeon).", "r²SCAN+rVV10 single point of the table's slab in our DFT code (160 atoms): 185 s on 16 vCPUs (Intel Xeon).", "HSE06 band edges of In₂O₃, at listed points and over the zone, in our DFT code (40 atoms): 23 s on 16 vCPUs (Intel Xeon).", "HSE06 band edges of CsHgF₃, at listed points and over the zone, in our DFT code (5 atoms): 9 s on 16 vCPUs (AMD EPYC)."]}